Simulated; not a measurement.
{"formula": "Ti5Ga2As2", "space_group": "Cmce", "property": "orbital make-up of the electronic states", "method": {"name": "r²SCAN, with Löwdin's projections of the states", "program": "our DFT code", "known_error": "In our tests on 61 crystals, our DFT code and VASP agreed within 0.05 eV on a centre and 1 point on a share nine times in ten, but another choice of orbitals often changes a share by 10 to 60% of itself, and typically moves a centre by 0.1 eV, or by 0.3 for an early metal's d and 0.7 for a metal's p."}, "notes": ["Our DFT code projects the states on free atoms' orbitals, made orthogonal by Löwdin's method, and our own script averages over energy, so counts and shares are approximate.", "A shell's centre is the mean energy of the middle 80% of its filled states, over all its element's atoms, and its marks are the means around their 10% and 90% points. Its count includes its share of the bonds, so a formally empty shell has one too.", "Energies are from the Fermi level, and states are counted down to −17 eV. A shell may have gaps between its marks, so its centre is a mean and needn't be a level. Weight in a distant band can pull a mark far out, and the centre too.", "Densities of states are of both spins, and are converged to about 5%, except beside narrow peaks and in dips. Those at the Fermi level are averaged over about 0.1 eV, so beside a steep edge they take in its tail.", "The rest of the states lies in shells that aren't named, such as most elements' outer s, or in no orbital, as between the atoms. Most metals' empty p shells aren't projected on, so their neighbours' counts and shares take in part of that weight."], "caution": "The crystal's structure or ground state is in some doubt; see the notes after the results.", "values": {"filled_shells": {"Ti 3d": {"electrons_per_atom": 2.9, "centre_eV": -1.65, "lower_mark_eV": -5.0, "upper_mark_eV": -0.2}, "Ga 4s": {"electrons_per_atom": 1.2, "centre_eV": -6.88, "lower_mark_eV": -8.5, "upper_mark_eV": -3.7}, "Ga 4p": {"electrons_per_atom": 2.6, "centre_eV": -2.55, "lower_mark_eV": -6.4, "upper_mark_eV": -1.0}, "As 4s": {"electrons_per_atom": 1.6, "centre_eV": -11.68, "lower_mark_eV": -12.3, "upper_mark_eV": -9.3}, "As 4p": {"electrons_per_atom": 3.9, "centre_eV": -3.72, "lower_mark_eV": -5.3, "upper_mark_eV": -2.0}}, "states_at_the_fermi_level_per_eV_per_atom": 0.61, "mean_states_per_eV_per_atom_in_ranges_from_the_fermi_level": {"−1.5 to 0 eV": 0.75, "−0.3 to 0 eV": 0.81, "0 to 0.3 eV": 0.56, "0 to 1.5 eV": 0.8}, "shares_at_the_fermi_level_percent": {"Ti 3d": 88, "Ga 4p": 4, "As 4p": 3, "the rest": 5}, "states_at_the_fermi_level_per_eV_per_atom_of_its_element": {"Ti 3d": 0.97, "Ga 4s": 0.008, "Ga 4p": 0.1, "As 4s": 0.006, "As 4p": 0.074}}, "structure": {"cell": {"a": 12.805, "b": 6.817, "c": 6.752}, "sites": [["Ti", "4a", 0, 0, 0], ["Ti", "16g", 0.1381, 0.1674, 0.3322], ["Ga", "8f", 0, 0.1319, 0.6298], ["As", "8d", 0.2022, 0, 0]], "relaxed_in": "r²SCAN", "starting_structure": "a guess, made by putting other elements into a known structure and scaling its cell"}, "ground_state": {"method": "r²SCAN", "program": "our DFT code", "energy_above_hull_meV_per_atom": 8, "magnetic_order": "antiferromagnetic", "kind_of_order_is_decided_in_this_method": false}, "notes_on_the_results": {"notes": ["Within 1.5 eV of the Fermi level the density of states, per eV and atom and averaged over about 0.1 eV, is highest (1.16) at +1.25 eV. Within 1.5 eV of the Fermi level it is lowest (0.17) at −0.85 eV.", "The remaining notes are on the crystal's structure and ground state.", "The magnetic order is undecided, since the lowest states are too close to rank with confidence. DFT often gives a metal weak moments that the real one lacks, so this one's may not be real."]}, "run_times": {"this_property": ["Our DFT code, r²SCAN single point with density of states (18 atoms, 6×6×6 k-mesh, 1,210-point k-mesh for the density of states, spin-polarised): 5.2 min on 16 vCPUs (Intel Xeon)."]}}